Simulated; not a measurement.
{"formula": "Zr(PO4)F", "space_group": "C2/c", "property": "infrared spectrum", "method": {"name": "r²SCAN, from the harmonic vibrations at Γ and the Born charges", "program": "dft", "known_error": "In our tests of r²SCAN on 200 measured infrared and Raman lines of 41 crystals, half of the frequencies were within 1.6% and nine in ten within 7%, soft ones worst, but no intensity was compared with a measurement."}, "notes": ["By symmetry, the optical modes are 8Ag + 10Bg, seen in Raman spectra alone; and 10Au + 11Bu, seen in infrared spectra alone.", "Only a few kinds of bond are examined in naming a mode's motion, so it may also stretch others.", "The lines are at their harmonic, transverse frequencies. Stability away from Γ wasn't calculated. Intensities are areas, averaged over directions and for a mole of the formula as it's written. A relative one has the largest as 100, and is null where symmetry forbids the line. Brackets give the direction of the field that is absorbed. Only the main shares of the kinetic energy are given.", "The remaining notes are on the crystal's structure and ground state.", "The gap in r²SCAN is typically 20 to 30% too narrow, by our tests."], "values": {"infrared_active_lines": 21, "strongest_line_cm-1": 1023, "its_intensity_km_per_mol": 2183, "total_intensity_km_per_mol": 7947, "highest_polar_longitudinal_frequency_cm-1": 1211, "lines": [{"frequency_cm-1": 89, "symmetry": "Bu (⊥ b)", "relative_intensity": 1, "raman_active": false, "kinetic_energy": "Zr 66%, O 23%"}, {"frequency_cm-1": 90, "symmetry": "Bg", "relative_intensity": null, "raman_active": true, "kinetic_energy": "O 79%", "motion": "turns PO₄ groups"}, {"frequency_cm-1": 125, "symmetry": "Bg", "relative_intensity": null, "raman_active": true, "kinetic_energy": "O 56%, F 23%, P 20%", "motion": "shifts PO₄ groups"}, {"frequency_cm-1": 142, "symmetry": "Ag", "relative_intensity": null, "raman_active": true, "kinetic_energy": "O 99%", "motion": "turns PO₄ groups"}, {"frequency_cm-1": 143, "symmetry": "Au (∥ b)", "relative_intensity": 0, "raman_active": false, "kinetic_energy": "O 79%, Zr 15%", "motion": "turns PO₄ groups"}, {"frequency_cm-1": 148, "symmetry": "Bu (⊥ b)", "relative_intensity": 3, "raman_active": false, "kinetic_energy": "O 65%, Zr 25%"}, {"frequency_cm-1": 165, "symmetry": "Bu (⊥ b)", "relative_intensity": 0, "raman_active": false, "kinetic_energy": "F 59%, O 36%"}, {"frequency_cm-1": 172, "symmetry": "Bg", "relative_intensity": null, "raman_active": true, "kinetic_energy": "O 50%, F 42%"}, {"frequency_cm-1": 195, "symmetry": "Au (∥ b)", "relative_intensity": 0, "raman_active": false, "kinetic_energy": "F 46%, Zr 26%, O 23%"}, {"frequency_cm-1": 219, "symmetry": "Au (∥ b)", "relative_intensity": 7, "raman_active": false, "kinetic_energy": "Zr 79%, O 20%"}, {"frequency_cm-1": 220, "symmetry": "Bu (⊥ b)", "relative_intensity": 7, "raman_active": false, "kinetic_energy": "O 49%, F 29%, Zr 21%"}, {"frequency_cm-1": 255, "symmetry": "Ag", "relative_intensity": null, "raman_active": true, "kinetic_energy": "F 79%, O 16%"}, {"frequency_cm-1": 260, "symmetry": "Bu (⊥ b)", "relative_intensity": 16, "raman_active": false, "kinetic_energy": "O 53%, Zr 47%"}, {"frequency_cm-1": 266, "symmetry": "Bg", "relative_intensity": null, "raman_active": true, "kinetic_energy": "O 72%, F 26%"}, {"frequency_cm-1": 283, "symmetry": "Ag", "relative_intensity": null, "raman_active": true, "kinetic_energy": "O 57%, P 26%, F 18%", "motion": "shifts PO₄ groups"}, {"frequency_cm-1": 334, "symmetry": "Au (∥ b)", "relative_intensity": 13, "raman_active": false, "kinetic_energy": "Zr 52%, F 24%, O 20%"}, {"frequency_cm-1": 335, "symmetry": "Bu (⊥ b)", "relative_intensity": 44, "raman_active": false, "kinetic_energy": "O 75%, Zr 24%", "motion": "stretches Zr–O"}, {"frequency_cm-1": 348, "symmetry": "Au (∥ b)", "relative_intensity": 1, "raman_active": false, "kinetic_energy": "Zr 50%, O 33%"}, {"frequency_cm-1": 376, "symmetry": "Bg", "relative_intensity": null, "raman_active": true, "kinetic_energy": "O 83%"}, {"frequency_cm-1": 397, "symmetry": "Ag", "relative_intensity": null, "raman_active": true, "kinetic_energy": "O 98%", "motion": "bends PO₄ groups"}, {"frequency_cm-1": 399, "symmetry": "Au (∥ b)", "relative_intensity": 0, "raman_active": false, "kinetic_energy": "O 77%, Zr 20%", "motion": "bends PO₄ groups"}, {"frequency_cm-1": 408, "symmetry": "Bu (⊥ b)", "relative_intensity": 22, "raman_active": false, "kinetic_energy": "F 88%", "motion": "stretches Zr–F"}, {"frequency_cm-1": 428, "symmetry": "Au (∥ b)", "relative_intensity": 14, "raman_active": false, "kinetic_energy": "O 95%", "motion": "bends PO₄ groups"}, {"frequency_cm-1": 436, "symmetry": "Ag", "relative_intensity": null, "raman_active": true, "kinetic_energy": "O 97%", "motion": "bends PO₄ groups"}, {"frequency_cm-1": 509, "symmetry": "Bg", "relative_intensity": null, "raman_active": true, "kinetic_energy": "F 90%", "motion": "stretches Zr–F"}, {"frequency_cm-1": 556, "symmetry": "Bg", "relative_intensity": null, "raman_active": true, "kinetic_energy": "O 60%, P 40%", "motion": "bends PO₄ groups"}, {"frequency_cm-1": 556, "symmetry": "Bu (⊥ b)", "relative_intensity": 0, "raman_active": false, "kinetic_energy": "O 53%, P 38%", "motion": "bends PO₄ groups"}, {"frequency_cm-1": 603, "symmetry": "Ag", "relative_intensity": null, "raman_active": true, "kinetic_energy": "O 69%, P 30%", "motion": "bends PO₄ groups"}, {"frequency_cm-1": 613, "symmetry": "Au (∥ b)", "relative_intensity": 0, "raman_active": false, "kinetic_energy": "O 66%, P 27%", "motion": "bends PO₄ groups"}, {"frequency_cm-1": 613, "symmetry": "Bu (⊥ b)", "relative_intensity": 0, "raman_active": false, "kinetic_energy": "O 64%, P 29%", "motion": "bends PO₄ groups"}, {"frequency_cm-1": 631, "symmetry": "Bg", "relative_intensity": null, "raman_active": true, "kinetic_energy": "O 64%, P 35%", "motion": "bends PO₄ groups"}, {"frequency_cm-1": 976, "symmetry": "Bu (⊥ b)", "relative_intensity": 56, "raman_active": false, "kinetic_energy": "O 61%, P 39%", "motion": "stretches P–O antisymmetrically"}, {"frequency_cm-1": 998, "symmetry": "Au (∥ b)", "relative_intensity": 79, "raman_active": false, "kinetic_energy": "O 58%, P 41%", "motion": "stretches P–O antisymmetrically"}, {"frequency_cm-1": 1013, "symmetry": "Ag", "relative_intensity": null, "raman_active": true, "kinetic_energy": "O 64%, P 36%", "motion": "stretches P–O antisymmetrically"}, {"frequency_cm-1": 1015, "symmetry": "Bg", "relative_intensity": null, "raman_active": true, "kinetic_energy": "O 64%, P 36%", "motion": "stretches P–O antisymmetrically"}, {"frequency_cm-1": 1023, "symmetry": "Bu (⊥ b)", "relative_intensity": 100, "raman_active": false, "kinetic_energy": "O 58%, P 41%", "motion": "stretches P–O antisymmetrically"}, {"frequency_cm-1": 1044, "symmetry": "Au (∥ b)", "relative_intensity": 0, "raman_active": false, "kinetic_energy": "O 98%", "motion": "stretches P–O symmetrically"}, {"frequency_cm-1": 1070, "symmetry": "Ag", "relative_intensity": null, "raman_active": true, "kinetic_energy": "O 99%", "motion": "stretches P–O symmetrically"}, {"frequency_cm-1": 1152, "symmetry": "Bg", "relative_intensity": null, "raman_active": true, "kinetic_energy": "O 64%, P 35%", "motion": "stretches P–O antisymmetrically"}]}, "structure": {"cell": {"a": 7.717, "b": 7.373, "c": 7.715, "beta": 117.81}, "sites": [["Zr", "4c", 0.25, 0.25, 0], ["P", "4e", 0, 0.1303, 0.25], ["O", "8f", 0.0978, 0.2494, 0.1585], ["O", "8f", 0.1553, 0.0084, 0.408], ["F", "4e", 0, 0.6632, 0.25]], "relaxed_in": "r²SCAN", "starting_structure": "a guess, made by putting other elements into another crystal's structure, and relaxing or resizing it with learned potentials"}, "ground_state": {"method": "r²SCAN", "program": "dft", "energy_above_hull_meV_per_atom": 7, "magnetic_order": "none"}, "notes_on_the_results": {"notes": ["The Born charges, as means over directions and each element's atoms, are 5.32 for Zr, 4.50 for P, −2.11 for O and −1.37 for F. A line's dipole needn't follow from the mean Born charges, since their principal values run from 3.96 to 6.43 for Zr, from −4.23 to −1.03 for O and from −2.73 to −0.67 for F."]}, "run_times": {"this_property": ["r²SCAN DFPT Γ-point phonons, permittivity and Born charges with their ground state (14 atoms, 45 k-points, further k-points of its own for the field's response): 35 s on 16 vCPUs (Intel Xeon)."]}}